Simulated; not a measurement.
{"series": "Selective deposition: MoO₂Cl₂ [dichlorodioxomolybdenum] on a layer of each inhibitor on amorphous InGaZnO₄ with 6.9 OH per nm²", "what_changes": "the inhibitor", "about": "These values are gathered from the members' own records, and the series may have further members that aren't given here. A pair of members is compared in the methods that have both. The methods disagree on it if two put it in opposite orders, each by more than any stated margin, and it's otherwise too close to tell if one is within that margin. Signs are counted likewise. A percentage is null where the mean size is within the margin. Agreement between methods doesn't show that they're right.", "quantities": [{"quantity": "the whole precursor's adsorption energy on the full layer, in eV", "methods_and_checks": ["Plane-wave PAW DFT on slabs in the DFT code. Learned potentials proposed the structures, r²SCAN+rVV10 converged them, and any other method is a single point on those. Energies have no zero-point terms. Each member has the fastest of its searched reactions, by transition-state theory at 250 °C and 10 Pa, so the sort can change along the series. A product can fall back until its by-product leaves, or until a further step uses it up, which is assumed to take a second. An H atom that splits off an arriving molecule on a metal is assumed not to return. The layer is one packing in a small periodic cell, on an ideal slab, and a missing molecule repeats in every cell. A real layer has a range of gaps, and boundaries and dirt, and can spread aside to make room. A co-reactant can also change it, as by hydrolysing a silane's remaining ligands. So these numbers don't say whether a real film grows. No barrier in a layer has been checked against a measurement. Forty cases on layers were searched again, from another seed and with twice the effort. In r²SCAN+rVV10, 76 bound states moved by 0.06 eV on average (5% of the binding), and three were lower by 0.2 to 0.9 eV. 126 reactions' tops moved by 0.15 eV (13% of their mean distance from the gas's level): 12 were lower by 0.2 to 1.3 eV, and 14 higher by 0.2 to 1.0. So the fastest rate at 250 °C moved over a hundredfold on 17 of 75 faces. Both searches share their potentials and their rules for sites, and can miss the same path. These are calculated steps on ideal slabs, and no forecast of whether or where a film grows, even where the methods agree. A rule that we built on such steps called 22 of 50 published cases of selective deposition rightly (44%), where always saying “no selectivity” gets 25."], "members": [{"member": "BuSH [butanethiol]", "r²SCAN+rVV10": -0.44, "rev-vdW-DF2": -0.36, "optB88-vdW": -0.55, "HSE06-D3(BJ)": -0.5}, {"member": "SiMe₃(NMe₂) [(dimethylamino)trimethylsilane]", "r²SCAN+rVV10": -0.32, "rev-vdW-DF2": -0.27, "optB88-vdW": -0.41, "HSE06-D3(BJ)": -0.42}, {"member": "aniline", "r²SCAN+rVV10": -0.63, "rev-vdW-DF2": -0.5, "optB88-vdW": -0.73, "HSE06-D3(BJ)": -0.73}], "agreement": {"margin": 0.1, "all methods": {"on_each_member's_sign": {"agree": 3, "disagree": 0}, "on_each_pair's_order": {"agree": 2, "disagree": 0, "too_close_to_tell": 1}}, "rev-vdW-DF2 against r²SCAN+rVV10": {"on_each_member's_sign": {"agree": 3, "disagree": 0}, "on_each_pair's_order": {"agree": 2, "disagree": 0, "too_close_to_tell": 1}, "mean_difference": 0.0867, "mean_absolute_difference_as_percent_of_the_mean_size": 18.7, "mean_absolute_difference_in_changes_between_members_as_percent_of_their_mean_size": 25.8}, "optB88-vdW against r²SCAN+rVV10": {"on_each_member's_sign": {"agree": 3, "disagree": 0}, "on_each_pair's_order": {"agree": 3, "disagree": 0}, "mean_difference": -0.1, "mean_absolute_difference_as_percent_of_the_mean_size": 21.6, "mean_absolute_difference_in_changes_between_members_as_percent_of_their_mean_size": 6.5}, "HSE06-D3(BJ) against r²SCAN+rVV10": {"on_each_member's_sign": {"agree": 3, "disagree": 0}, "on_each_pair's_order": {"agree": 2, "disagree": 0, "too_close_to_tell": 1}, "mean_difference": -0.0867, "mean_absolute_difference_as_percent_of_the_mean_size": 18.7, "mean_absolute_difference_in_changes_between_members_as_percent_of_their_mean_size": 12.9}}}, {"quantity": "the energy of the fastest reaction's top on the full layer, from the reactants, in eV"}, {"quantity": "the whole precursor's adsorption energy on the layer with one molecule missing, in eV", "methods_and_checks": ["Plane-wave PAW DFT on slabs in the DFT code. Learned potentials proposed the structures, r²SCAN+rVV10 converged them, and any other method is a single point on those. Energies have no zero-point terms. Each member has the fastest of its searched reactions, by transition-state theory at 250 °C and 10 Pa, so the sort can change along the series. A product can fall back until its by-product leaves, or until a further step uses it up, which is assumed to take a second. An H atom that splits off an arriving molecule on a metal is assumed not to return. The layer is one packing in a small periodic cell, on an ideal slab, and a missing molecule repeats in every cell. A real layer has a range of gaps, and boundaries and dirt, and can spread aside to make room. A co-reactant can also change it, as by hydrolysing a silane's remaining ligands. So these numbers don't say whether a real film grows. No barrier in a layer has been checked against a measurement. Forty cases on layers were searched again, from another seed and with twice the effort. In r²SCAN+rVV10, 76 bound states moved by 0.06 eV on average (5% of the binding), and three were lower by 0.2 to 0.9 eV. 126 reactions' tops moved by 0.15 eV (13% of their mean distance from the gas's level): 12 were lower by 0.2 to 1.3 eV, and 14 higher by 0.2 to 1.0. So the fastest rate at 250 °C moved over a hundredfold on 17 of 75 faces. Both searches share their potentials and their rules for sites, and can miss the same path. These are calculated steps on ideal slabs, and no forecast of whether or where a film grows, even where the methods agree. A rule that we built on such steps called 22 of 50 published cases of selective deposition rightly (44%), where always saying “no selectivity” gets 25."], "members": [{"member": "BuSH [butanethiol]", "r²SCAN+rVV10": -0.7, "rev-vdW-DF2": -0.42, "optB88-vdW": -0.65, "HSE06-D3(BJ)": -0.79}, {"member": "SiMe₃(NMe₂) [(dimethylamino)trimethylsilane]", "r²SCAN+rVV10": -1.41, "rev-vdW-DF2": -1.1, "optB88-vdW": -1.37, "HSE06-D3(BJ)": -1.55, "ωB97M-V": -1.39}, {"member": "aniline", "r²SCAN+rVV10": -1.11, "rev-vdW-DF2": -0.81, "optB88-vdW": -1.09, "HSE06-D3(BJ)": -1.22}], "agreement": {"margin": 0.1, "all methods": {"on_each_member's_sign": {"agree": 3, "disagree": 0}, "on_each_pair's_order": {"agree": 3, "disagree": 0}}, "rev-vdW-DF2 against r²SCAN+rVV10": {"on_each_member's_sign": {"agree": 3, "disagree": 0}, "on_each_pair's_order": {"agree": 3, "disagree": 0}, "mean_difference": 0.297, "mean_absolute_difference_as_percent_of_the_mean_size": 27.6, "mean_absolute_difference_in_changes_between_members_as_percent_of_their_mean_size": 4.2}, "optB88-vdW against r²SCAN+rVV10": {"on_each_member's_sign": {"agree": 3, "disagree": 0}, "on_each_pair's_order": {"agree": 3, "disagree": 0}, "mean_difference": 0.0367, "mean_absolute_difference_as_percent_of_the_mean_size": 3.4, "mean_absolute_difference_in_changes_between_members_as_percent_of_their_mean_size": 4.2}, "HSE06-D3(BJ) against r²SCAN+rVV10": {"on_each_member's_sign": {"agree": 3, "disagree": 0}, "on_each_pair's_order": {"agree": 3, "disagree": 0}, "mean_difference": -0.113, "mean_absolute_difference_as_percent_of_the_mean_size": 10.6, "mean_absolute_difference_in_changes_between_members_as_percent_of_their_mean_size": 7.0}}}, {"quantity": "the energy of the fastest reaction's top on the layer with one molecule missing, from the reactants, in eV"}]}